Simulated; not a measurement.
{"series": "Local modes of an interstitial H paired with another defect, in β-Si₃N₄", "what_changes": "the partner, with the pair's charge", "about": "These values are gathered from the members' own records, and the series may have further members that aren't given here. A pair of members is compared in the methods that have both. The methods disagree on it if two put it in opposite orders, each by more than any stated margin, and it's otherwise too close to tell if one is within that margin. Signs are counted likewise. A percentage is null where the mean size is within the margin. Agreement between methods doesn't show that they're right.", "quantities": [{"quantity": "the harmonic wavenumber of the highest local vibrational mode of the defect's light atoms and their neighbours, in cm⁻¹", "methods_and_checks": ["Plane-wave PAW DFT in VASP, by finite displacements, in cells of 64 to 224 sites. Each method relaxes the defect itself, on one fixed lattice. A mode counts as local only outside the host's phonon bands, so a defect with none may still vibrate faster than one whose mode lies in a gap between them. Another method's value is for the mode that is highest in r²SCAN, though it may not be that method's own highest. It's r²SCAN's value times their ratio, which may be from a smaller cell or fewer k-points. A small v is a vacancy. For modes of H, r²SCAN passed a check against 43 measured lines, mostly stretches, in Si, Ge, III–V and II–VI compounds and oxides. Taking the anharmonic fundamental where one is given, it was 3.3% off on average and 12% at worst, and its changes between defects in one host were 15% off, with the right sign in all 61 that were over 3%. Ten of those stretches have only a harmonic value, which was 5% too high on average. With the same anharmonic shifts, HSE06 was about 4% off (mostly too high), PBEsol 6% (mostly too low) and RPBE 3%."], "members": [{"member": "v_N–H_i(+2)", "note": "In r²SCAN it lies 9% above the host's phonon bands. The light atom with the largest share is H (69%), which is nearest to Si at 1.75 Å and Si at 1.77 Å.", "r²SCAN": 1221.0, "HSE06": 1213.0, "PBEsol": 1235.0, "RPBE": 1256.0}, {"member": "v_N–H_i(-2)", "note": "In r²SCAN it lies 68% above the host's phonon bands. The light atom with the largest share is H (97%), which is nearest to Si at 1.54 Å.", "r²SCAN": 1885.0, "HSE06": 1888.0, "PBEsol": 1775.0, "RPBE": 1848.0}, {"member": "v_N–H_i(-3)", "note": "In r²SCAN it lies 58% above the host's phonon bands. The light atom with the largest share is H (97%), which is nearest to Si at 1.56 Å.", "r²SCAN": 1769.0, "HSE06": 1768.0, "PBEsol": 1642.0, "RPBE": 1699.0}, {"member": "v_Si–H_i(-3)", "note": "In r²SCAN it lies 191% above the host's phonon bands. The light atom with the largest share is H (93%), which is nearest to N at 1.03 Å.", "r²SCAN": 3265.0, "HSE06": 3307.0, "PBEsol": 3084.0, "RPBE": 3201.0}, {"member": "H_i–H_i(0)", "note": "In r²SCAN it lies 298% above the host's phonon bands. The light atom with the largest share is H (50%), which is nearest to H at 0.73 Å.", "r²SCAN": 4465.0, "HSE06": 4473.0, "PBEsol": 4213.0, "RPBE": 4431.0}, {"member": "B_Si–H_i(0)", "note": "In r²SCAN it lies 214% above the host's phonon bands. The light atom with the largest share is H (94%), which is nearest to N at 1.01 Å.", "r²SCAN": 3516.0, "HSE06": 3550.0, "RPBE": 3224.0}, {"member": "C_N–H_i(0)", "note": "In r²SCAN it lies 161% above the host's phonon bands. The light atom with the largest share is H (93%), which is nearest to C at 1.11 Å.", "r²SCAN": 2929.0, "HSE06": 2965.0, "PBEsol": 2850.0, "RPBE": 2905.0}, {"member": "C_Si–H_i(+1)", "note": "In r²SCAN it lies 222% above the host's phonon bands. The light atom with the largest share is H (94%), which is nearest to N at 1.00 Å.", "r²SCAN": 3607.0, "HSE06": 3639.0, "PBEsol": 3346.0, "RPBE": 3481.0}, {"member": "C_Si–H_i(-1)", "note": "In r²SCAN it lies 170% above the host's phonon bands. The light atom with the largest share is H (92%), which is nearest to C at 1.09 Å.", "r²SCAN": 3024.0, "HSE06": 3060.0, "PBEsol": 2905.0, "RPBE": 2984.0}, {"member": "C_Si–H_i(-3)", "note": "In r²SCAN it lies 190% above the host's phonon bands. The light atom with the largest share is H (93%), which is nearest to C at 1.07 Å.", "r²SCAN": 3246.0, "HSE06": 3271.0, "PBEsol": 3096.0, "RPBE": 3190.0}, {"member": "H_i–O_i(+1)", "note": "In r²SCAN it lies 210% above the host's phonon bands. The light atom with the largest share is H (94%), which is nearest to O at 0.98 Å.", "r²SCAN": 3476.0, "HSE06": 3557.0, "PBEsol": 3245.0, "RPBE": 3369.0}, {"member": "Mg_Si–H_i(-1)", "note": "In r²SCAN it lies 162% above the host's phonon bands. The light atom with the largest share is H (94%), which is nearest to N at 1.04 Å.", "r²SCAN": 2942.0, "HSE06": 3011.0, "PBEsol": 2739.0, "RPBE": 2868.0}, {"member": "Mg_Si–H_i(0)", "note": "In r²SCAN it lies 195% above the host's phonon bands. The light atom with the largest share is H (94%), which is nearest to N at 1.03 Å and Mg at 2.11 Å.", "r²SCAN": 3303.0, "HSE06": 3359.0, "PBEsol": 3204.0, "RPBE": 3266.0}, {"member": "Al_Si–H_i(0)", "note": "In r²SCAN it lies 141% above the host's phonon bands. The light atom with the largest share is H (93%), which is nearest to N at 1.06 Å.", "r²SCAN": 2702.0, "HSE06": 2778.0, "PBEsol": 2458.0, "RPBE": 2620.0}, {"member": "Si_N–H_i(0)", "note": "In r²SCAN it lies 101% above the host's phonon bands. The light atom with the largest share is H (97%), which is nearest to Si at 1.48 Å.", "r²SCAN": 2257.0, "HSE06": 2265.0, "PBEsol": 2158.0, "RPBE": 2240.0}, {"member": "P_Si–H_i(-2)", "note": "In r²SCAN it lies 196% above the host's phonon bands. The light atom with the largest share is H (93%), which is nearest to N at 1.02 Å.", "r²SCAN": 3323.0, "HSE06": 3364.0, "PBEsol": 3075.0, "RPBE": 3224.0}, {"member": "P_Si–H_i(0)", "note": "In r²SCAN it lies 225% above the host's phonon bands. The light atom with the largest share is H (94%), which is nearest to N at 1.00 Å.", "r²SCAN": 3644.0, "HSE06": 3669.0, "PBEsol": 3487.0, "RPBE": 3576.0}, {"member": "Ti_Si–H_i(+1)", "note": "In r²SCAN it lies 125% above the host's phonon bands. The light atom with the largest share is H (93%), which is nearest to N at 1.07 Å and Ti at 2.27 Å.", "r²SCAN": 2521.0, "HSE06": 2591.0, "PBEsol": 2236.0, "RPBE": 2445.0}, {"member": "Ti_Si–H_i(-1)", "note": "In r²SCAN it lies 54% above the host's phonon bands. The light atom with the largest share is H (96%), which is nearest to Ti at 1.73 Å and Si at 1.78 Å.", "r²SCAN": 1725.0, "HSE06": 1736.0, "PBEsol": 1688.0, "RPBE": 1698.0}, {"member": "Ti_Si–H_i(-2)", "note": "In r²SCAN it lies 55% above the host's phonon bands. The light atom with the largest share is H (96%), which is nearest to Si at 1.74 Å and Si at 1.75 Å.", "r²SCAN": 1734.0, "HSE06": 1731.0, "PBEsol": 1701.0, "RPBE": 1716.0}, {"member": "Ti_Si–H_i(0)", "note": "In r²SCAN it lies 195% above the host's phonon bands. The light atom with the largest share is H (94%), which is nearest to N at 1.03 Å and Ti at 2.29 Å.", "r²SCAN": 3307.0, "HSE06": 3361.0, "PBEsol": 3201.0, "RPBE": 3267.0}, {"member": "Ge_Si–H_i(+1)", "note": "In r²SCAN it lies 122% above the host's phonon bands. The light atom with the largest share is H (92%), which is nearest to N at 1.07 Å.", "r²SCAN": 2484.0, "HSE06": 2557.0, "PBEsol": 2181.0, "RPBE": 2405.0}, {"member": "Ge_Si–H_i(-1)", "note": "In r²SCAN it lies 216% above the host's phonon bands. The light atom with the largest share is H (94%), which is nearest to N at 1.01 Å.", "r²SCAN": 3537.0, "HSE06": 3568.0, "PBEsol": 3373.0, "RPBE": 3466.0}], "agreement": {"margin": 10.0, "all methods": {"on_each_member's_sign": {"agree": 23, "disagree": 0}, "on_each_pair's_order": {"agree": 238, "disagree": 11, "too_close_to_tell": 4}}, "HSE06 against r²SCAN": {"on_each_member's_sign": {"agree": 23, "disagree": 0}, "on_each_pair's_order": {"agree": 248, "disagree": 0, "too_close_to_tell": 5}, "mean_difference": 34.7, "mean_absolute_difference_as_percent_of_the_mean_size": 1.2, "mean_absolute_difference_in_changes_between_members_as_percent_of_their_mean_size": 3.5}, "RPBE against r²SCAN": {"on_each_member's_sign": {"agree": 23, "disagree": 0}, "on_each_pair's_order": {"agree": 242, "disagree": 7, "too_close_to_tell": 4}, "mean_difference": -65.3, "mean_absolute_difference_as_percent_of_the_mean_size": 2.4, "mean_absolute_difference_in_changes_between_members_as_percent_of_their_mean_size": 6.3}, "PBEsol against r²SCAN": {"on_each_member's_sign": {"agree": 22, "disagree": 0}, "on_each_pair's_order": {"agree": 220, "disagree": 8, "too_close_to_tell": 3}, "mean_difference": -158.0, "mean_absolute_difference_as_percent_of_the_mean_size": 5.6, "mean_absolute_difference_in_changes_between_members_as_percent_of_their_mean_size": 11.1}}}]}